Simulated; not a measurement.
{"formula": "MgMoNi6", "space_group": "P4/mmm", "property": "Bader charges", "method": {"name": "r²SCAN, with Bader's analysis of the density", "program": "our DFT code", "known_error": "In our tests on over 100 crystals, our DFT code's and VASP's mean charges of an element differed by 0.01 e in the median, and by about 0.3 e at most, in perchlorates, where our DFT code's match a calculation with all the electrons."}, "notes": ["Sites are numbered by element in the order of the structure's list, and are given only where an element's atoms differ by 0.05 e or more.", "A Bader charge is not an oxidation state: in a salt it's usually smaller, and in an alloy it also counts how the atoms share the space.", "Our own script averages the atoms' charges, and gives any maximum of the density on a bond between two like atoms of a non-metal or metalloid to those atoms.", "Electrons between the atoms, as in an electride, count as an atom's unless the density has a maximum there."], "structure": {"cell": {"a": 3.597, "c": 7.168}, "sites": [["Mg", "1a", 0, 0, 0], ["Mo", "1b", 0, 0, 0.5], ["Ni", "1c", 0.5, 0.5, 0], ["Ni", "1d", 0.5, 0.5, 0.5], ["Ni", "4i", 0, 0.5, 0.2584]], "relaxed_in": "r²SCAN", "starting_structure": "a guess, made by putting other elements into a structure that a learned potential had relaxed, and scaling its cell"}, "values": {"mean_charges_e": {"Mg": 1.59, "Mo": 0.79, "Ni": -0.4}, "charges_of_unlike_sites_e": {"Ni1": -0.57, "Ni2": -0.25, "Ni3": -0.39}, "mean_basin_volumes_Å3": {"Mg": 4.8, "Mo": 12.6, "Ni": 12.6}}, "ground_state": {"method": "r²SCAN", "program": "our DFT code", "energy_above_hull_meV_per_atom": 16, "magnetic_order": "none"}, "run_times": {"this_property": ["Our DFT code, r²SCAN single point with Bader charges (8 atoms, 968 k-points): 20 s on 4 vCPUs (AMD EPYC)."]}}